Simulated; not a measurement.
{"film": "amorphous In–Ga–Zn oxide (In:Ga:Zn = 1:2:1)", "defect": "an added O₂ molecule", "method": "Plane-wave PAW DFT in our DFT code, at the one k-point (¼, ¼, ¼) and at the film's own fixed lattice. r²SCAN found the structures, with the middle of a smooth cutoff at 330 eV in the searches and then at 540 eV. HSE06, DD-PBE0 and HISS are single points at those structures, at 510 eV. DD-PBE0 has 1/ε∞ = 0.287 of exact exchange, by the film's calculated ε∞, and HISS is a double range-separated hybrid. An even number of electrons was relaxed without spin, and then tested for a lower magnetic state in r²SCAN, but not in the hybrids. \"HSE06, relaxed\" is no single point, but has each structure converged again in HSE06. At each charge DFT relaxed starting structures about the site. Where a first round of those gave a form of the wanted sort, with an even number of electrons, a learned potential proposed more. The lowest form of that sort was taken, which needn't be the lowest in the cell. Where hops were searched, it then settled, step by step, into any lower minimum that it reaches with its charge kept, either over less than 0.2 eV or, if that minimum is no hop away, by a way no higher than its lowest hop. The film wasn't annealed about it. The two added O stay bonded: as a molecule at 0, a superoxide at −1 and a peroxide at −2. Unlike other even forms, the molecule was relaxed with spin, as a triplet, and has to keep at least 1.4 of its spin of 2 on its own atoms. Two separate added O may lie lower, and so may the charge −4, as two oxide ions. The first starts lay within about 3.5 Å of the chosen O, and were followed wherever they relaxed to. No dispersion correction was added, which would lower a molecule's energy in the film. Its turning and rattling are treated as harmonic vibrations, which is crude in a wide void. A hop moves the defect by over 1.5 Å, or changes which anions are bonded to each other. It keeps its charge all the way, and in r²SCAN has a barrier back of at least 0.15 eV. Ways on which the charge leaves for a band weren't aimed at, and don't count. A hop may only cross the void that it's in, and leaving that can take several times as much, so the lowest doesn't show how mobile it is. It starts beside its cell's widest void, so the barriers to leaving that are probably higher than those between narrower places. Only the triplet's moves to other voids were aimed at, and at most sites only to those in which the molecule has at least 1.6 of its spin. That shuts out narrow voids, and any where it shares its spin with the film's O. A way counts if it keeps 1.4 at every minimum, though it may have less at a saddle. Splitting, or bonding to the film's O as a singlet, may be easier. A hop's barrier is r²SCAN's highest saddle over the start, with no zero-point energy or correction for images. Where it has several, those within 0.1 eV of that one were tested too, and some lower ones, as where its prefactor is large. Its rate adds the waiting time over any of them that lengthens the wait by a quarter or more in some method. An untested one may still be the slowest. A rate is along that one way, and counts no time in any minimum but the start. A hop's end may fall further. A single hop may be undone, so these aren't the activation energies of diffusion. Rates are from harmonic transition-state theory with quantum modes and no thermal expansion, times Skodje and Truhlar's tunnelling factor for a parabolic barrier. A prefactor is one saddle's rate divided by exp(−barrier/kT), so it includes the zero-point energy, which the barrier leaves out. Every method's rate has r²SCAN's prefactor, in which any other mode within 15 cm⁻¹ of zero counts as 15. A hop is a site's lowest of its sort in r²SCAN, even where the defect would sooner ionise. A site has no value where none of that sort was converged, and may have none where its search suggests a lower one, so those that have one needn't be typical. Nor has it one in a method in which the hop is shallow, with a filled level at its start or a counted saddle over the conduction edge or within 0.3 eV of it. Of a site's hops that end with the same sort of bonds among anions, only the lowest counts, and none does where a lower way was left unjoined. Two sites that lead to one form and hop count once. Each quantity is over the sites that have it in all the methods shown, if there are at least four, and a method that lacks over a fifth of its sites isn't shown. Any groups are by the metals about the defect's anion at the start.", "film's_making": "The film is modelled by 8 cubic, periodic and stoichiometric cells of 171 atoms, with no surface and no hydrogen of their own. A learned potential cooled each from a melt, at 10 K/ps from 1,900 to 700 K, at no pressure. r²SCAN relaxed the cells to zero pressure, though a cube keeps a shear stress of about 1 GPa, and aged them: it put a vacancy (neutral, and +2) or a proton at each O, or a hydride beside each metal atom, relaxed, undid that and relaxed again, and kept any form that was over 0.04 eV lower with no O–O or metal–metal bond. A wider search can still find lower ones. A sputtered or ALD film isn't made so, and its structure may differ.", "known_errors": {"hops": "At 14 sites of seven such defects in two compositions, r²SCAN's search was repeated with about twice the starts and paths. Two, of F and Cl in an O's place, found lower starts and hadn't ended. Of the others' 14 lowest barriers, eight stayed within 0.05 eV, and six fell, by 3 to 23%, so a lower hop is often missed. Converged again in cells four times as large, in r²SCAN at the lower cutoff, 13 barriers moved by 0.06 eV (root mean square; 4% of their mean), and one of them by about 20%. Another, which moves 26 atoms, didn't converge there. At the same structures, 94 r²SCAN barriers, none of them O₂'s, differed in VASP by 0.05 eV (root mean square; 4% of their mean), and the oxide ion's by 9%. Against the RPA at the same structures, 131 barriers of F, Cl, N₂ and the oxide ion differed by 8% in r²SCAN, 4% in HSE06, 5% in DD-PBE0 and 14% in HISS (root mean squares, over their mean of 1.3 eV). These defects' prefactors weren't tested, and nor was the harmonic approximation."}, "lab_check": {"hops": "We know of no measured barrier or rate that is surely this defect's, so these values are unchecked."}, "density_g/cm³": 5.66, "sites": "8 in 8 cells, each an O that was chosen beside its cell's widest void", "sites_at_which_a_hop_was_found,_by_charge": {"0": 7}, "the barrier of the lowest hop found at charge 0 (O₂ moves to another place), in eV": {"sites": 7, "mean": {"r²SCAN": 1.92, "HSE06": 2.05, "DD-PBE0": 2.06, "HISS": 2.13, "HSE06, relaxed": 2.04}, "standard_deviation": {"r²SCAN": 0.84, "HSE06": 0.91, "DD-PBE0": 0.92, "HISS": 0.98, "HSE06, relaxed": 0.91}, "least": {"r²SCAN": 0.64, "HSE06": 0.69, "DD-PBE0": 0.71, "HISS": 0.75, "HSE06, relaxed": 0.66}, "most": {"r²SCAN": 3.15, "HSE06": 3.4, "DD-PBE0": 3.41, "HISS": 3.51, "HSE06, relaxed": 3.38}, "note": "At 7 of them, in some method and with electrons at the conduction edge, the defect may sooner change its charge."}, "log10 of the rate per second of the lowest hop found at charge 0 (O₂ moves to another place), at 100 °C": {"sites": 6, "mean": {"r²SCAN": -10.7, "HSE06": -12.2, "DD-PBE0": -12.3, "HISS": -13.1, "HSE06, relaxed": -12.0}, "standard_deviation": {"r²SCAN": 9.5, "HSE06": 10.3, "DD-PBE0": 10.4, "HISS": 11.3, "HSE06, relaxed": 10.3}}, "log10 of the rate per second of the lowest hop found at charge 0 (O₂ moves to another place), at 250 °C": {"sites": 6, "mean": {"r²SCAN": -4.0, "HSE06": -5.1, "DD-PBE0": -5.2, "HISS": -5.7, "HSE06, relaxed": -5.0}, "standard_deviation": {"r²SCAN": 6.8, "HSE06": 7.3, "DD-PBE0": 7.4, "HISS": 8.0, "HSE06, relaxed": 7.4}}, "log10 of the rate per second of the lowest hop found at charge 0 (O₂ moves to another place), at 400 °C": {"sites": 6, "mean": {"r²SCAN": -0.3, "HSE06": -1.2, "DD-PBE0": -1.2, "HISS": -1.7, "HSE06, relaxed": -1.1}, "standard_deviation": {"r²SCAN": 5.3, "HSE06": 5.7, "DD-PBE0": 5.8, "HISS": 6.3, "HSE06, relaxed": 5.8}}}